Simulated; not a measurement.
{"material": "P-4m2 CdZnTe₂(001) [zincblende (100)] on Fm-3m Li₂Se(110)", "family": "junctions of semiconductors and insulators", "design": {"substrate": "Li2Se", "film": "CdZnTe2", "fit": 1}, "method": "One abrupt interface between two stoichiometric slabs in vacuum, at 0 K, with the film strained to the substrate. Indices are on the axes of each space group's standard setting. Each crystal was relaxed beforehand in r²SCAN+rVV10 in VASP. The learned potential PET-MAD ranked its faces and endings, and with D3 chose the arrangement, and but for magnetic metals and some other magnets set the film's thinning and inner displacements and each slab's far face, which DFT holds as they are. r²SCAN+rVV10 in our DFT code (PAW, 480 eV, dipole correction) relaxed up to 6 Å on each side of the interface, and the same atoms of each slab alone, for up to three pairs of endings. The values are those of the pair with the highest work of separation less the cost of its two cuts, which is the potential's less what the bare slabs gain in DFT. Band edges are those of the unstrained bulk crystals in HSE06, plus any spin–orbit shift from r²SCAN in VASP, lined up by the atoms' potentials in each slab's middle, and followed to the interface along any field there.", "check_against_measurements": {"summary": "The valence offsets were compared with published measurements on 103 pairs, whatever face was measured, and the conduction offsets on 40, many of them derived from measured gaps. They were 0.91 and 0.93 eV off (root mean square). Half of the valence offsets were within 0.38 eV, but 19 missed by over 1 eV, and the worst by 3.9 eV. Sorted afterwards, those with a face that is said to be made neutral by a partly filled plane, or with a warning of a field, did no better than predicting no change, and those with a gap of over 6 eV were about 1.2 eV off. The work and the dipole are unchecked. About a fifth of the library was added after this comparison: most of its magnets, ordered alloys and semimetals, every crystal of over 24 atoms, and those with Pr, Nd or a noble gas.", "properties": {"valence offset": {"bar": "missed, with a mean error in a change of 0.92 eV, against a bar of 0.35 and 1.76 for predicting no change", "least_change_taken_as_resolved": "0.95 eV"}, "conduction offset": {"bar": "missed, with a mean error in a change of 0.70 eV, against a bar of 0.35 and 1.42 for predicting no change", "least_change_taken_as_resolved": "0.95 eV"}}}, "warnings": ["Under this face, CdZnTe₂'s ordered cell has planes with unlike shares of Cd and Zn, where a random alloy's are alike. So its bare levels and the values belong to this ordering and ending, and needn't be the alloy's.", "CdZnTe₂ is a small ordered cell, which stands for a crystal whose mixed atoms are usually disordered. Its gap and band edges may differ from a random one's by a few tenths of an eV.", "Nothing tests how far the two crystals would react in time, or whether this interface could be grown. Other faces, endings or oxygen contents can give very different values."], "caution": "Some of these results are doubtful; see the notes after them.", "substrate": {"formula": "Li2Se", "space_group": "Fm-3m", "lattice_lengths_A": [5.954, 5.954, 5.954], "face": "(110)", "cells_in_the_ending": 1, "outer_planes_before_relaxing": "Li₂Se, Li₂Se at 2.1 Å", "on_the_relaxed_bare_face": "each element's outermost atom lies at a depth of 0.0 Å for Se and 0.1 Å for Li", "hse06_gap_eV": 3.68, "r2scan_rvv10_gap_without_spin_orbit_coupling_eV": 3.4, "spin_orbit_coupling_included": true, "bare_ionisation_energy_eV": 5.78, "bare_electron_affinity_eV": 2.1}, "film": {"formula": "CdZnTe2", "space_group": "P-4m2", "lattice_lengths_A": [4.431, 4.431, 6.381], "face": "(001)", "cells_in_the_ending": 2, "outer_planes_before_relaxing": "Zn, Te₂ at 1.5 Å", "on_the_relaxed_bare_face": "each element's outermost atom lies at a depth of 0.0 Å for Zn, 0.0 Å for Te and 1.8 Å for Cd", "note": "The lattice lengths are the unstrained crystal's, and the bare levels the strained film's.", "hse06_gap_eV": 1.53, "r2scan_rvv10_gap_without_spin_orbit_coupling_eV": 1.36, "spin_orbit_coupling_included": true, "bare_ionisation_energy_eV": 5.15, "bare_electron_affinity_eV": 3.62}, "fit": "4 cells of CdZnTe₂(001) on 3 of Li₂Se(110), with [1-10] along [001], in 75.2 Å² and 145 atoms; the film is strained by +0.8% and −5.0% in the plane and +2.6% along its normal", "values": {"valence_offset_eV": 1.38, "conduction_offset_eV": -0.76, "work_of_separation_J_per_m2": 0.47, "shortest_distance_across_A": 2.48, "interface_dipole_eV": 0.75, "alignment": "straddling (type I), with the lower conduction edge in CdZnTe₂ and the higher valence edge in CdZnTe₂"}, "standard_errors": {}, "definitions": {"valence_offset_eV": "The film's valence edge less the substrate's.", "conduction_offset_eV": "The film's conduction edge less the substrate's.", "work_of_separation_J_per_m2": "The energy to part the interface into two relaxed slabs, with the film still strained.", "shortest_distance_across_A": "The shortest distance between an atom of the substrate and one of the film.", "interface_dipole_eV": "How far joining raises the film's levels against the substrate's, from where a common vacuum level puts them."}, "search": ["the learned potential PET-MAD, with D3's dispersion, relaxed 32 placings, and has a work of separation of 0.54 J/m² for this one", "Li₂Se ends, before relaxing and in one cell of its face, in Li₂Se, Li₂Se at 2.1 Å", "CdZnTe₂(001) is made neutral by a partly filled outer plane, and ends, before relaxing and in 2 cells of its face, in Zn, Te₂ at 1.5 Å", "CdZnTe₂'s indices are on its ordered cell's axes, and its (001) is the (100) face of its parent zincblende"], "other_endings": [], "bonding": "shortest distance across 2.48 Å (Zn–Se, the film's atom first); contacts within 1.17 times their covalent radii and 0.7 Å of both atoms' shortest: Zn–Se 2.7 per nm² at 2.48 Å, Te–Li 5.3 per nm² at 2.90–3.08 Å", "structure": {"cell_A": [[0.0, 5.954, 0.0], [-12.63, 0.0, 0.0], [0.0, 0.0, 56.0]], "symbols": "Li Li Se Li Li Se Li Li Se Li Li Se Li Li Se Li Li Se Li Li Se Li Li Se Li Li Se Li Li Se Li Li Se Li Li Se Li Li Se Li Li Se Li Li Se Li Li Se Li Li Se Li Li Se Li Li Se Li Li Se Li Li Se Li Li Se Li Li Se Li Li Se Li Li Se Li Li Se Li Li Se Zn Te Te Cd Cd Te Te Zn Zn Te Te Cd Cd Te Te Zn Zn Te Te Cd Cd Te Te Zn Zn Te Te Cd Cd Te Te Zn Zn Te Te Cd Cd Te Te Zn Zn Te Te Cd Cd Te Te Zn Zn Te Te Cd Cd Te Te Zn Zn Te Te Cd Cd Te Te Zn", "substrate_atoms": 81, "positions_from_the_learned_potential_A": [[-6.31, 1.32, 6.62], [-6.31, 4.63, 6.61], [-8.42, 5.95, 6.52], [-8.42, 4.49, 8.6], [-8.42, 1.46, 8.6], [-6.31, 2.98, 8.56], [-6.31, 1.49, 10.69], [-6.31, 4.47, 10.7], [-8.42, 5.95, 10.71], [-8.42, 4.47, 12.79], [-8.42, 1.49, 12.79], [-6.32, 2.98, 12.79], [-6.32, 1.49, 14.89], [-6.32, 4.47, 14.89], [-8.42, 0.0, 14.89], [-8.42, 4.47, 17.0], [-8.42, 1.49, 17.0], [-6.32, 2.98, 17.0], [-6.31, 1.5, 19.12], [-6.31, 4.46, 19.12], [-8.41, 0.01, 19.1], [-8.4, 4.49, 21.18], [-8.43, 1.6, 21.15], [-6.31, 2.98, 21.33], [-6.17, 1.43, 23.53], [-6.45, 4.52, 23.51], [-8.46, 0.18, 23.16], [-2.1, 1.32, 6.62], [-2.1, 4.63, 6.61], [-4.21, 5.95, 6.52], [-4.21, 4.49, 8.6], [-4.21, 1.46, 8.6], [-2.1, 2.98, 8.56], [-2.1, 1.49, 10.69], [-2.1, 4.47, 10.7], [-4.21, 5.95, 10.71], [-4.21, 4.47, 12.79], [-4.21, 1.49, 12.79], [-2.1, 2.98, 12.79], [-2.1, 1.49, 14.89], [-2.1, 4.47, 14.89], [-4.21, 0.0, 14.89], [-4.21, 4.47, 17.0], [-4.21, 1.49, 17.0], [-2.1, 2.98, 17.0], [-2.11, 1.47, 19.07], [-2.11, 4.46, 19.08], [-4.22, 5.94, 19.1], [-4.19, 4.37, 21.15], [-4.23, 1.47, 21.19], [-2.1, 2.94, 21.18], [-2.04, 1.3, 23.06], [-1.92, 4.43, 23.31], [-4.16, 5.78, 23.17], [-10.52, 1.32, 6.62], [-10.52, 4.63, 6.61], [-12.63, 5.95, 6.52], [-12.63, 4.49, 8.6], [-0.0, 1.46, 8.6], [-10.52, 2.98, 8.56], [-10.52, 1.49, 10.69], [-10.52, 4.47, 10.7], [-12.63, 5.95, 10.71], [0.0, 4.47, 12.79], [0.0, 1.49, 12.79], [-10.53, 2.98, 12.79], [-10.53, 1.49, 14.89], [-10.53, 4.47, 14.89], [0.0, 0.0, 14.89], [0.0, 4.47, 17.0], [0.0, 1.49, 17.0], [-10.53, 2.98, 17.0], [-10.52, 1.5, 19.08], [-10.52, 4.49, 19.07], [-12.63, 0.0, 19.03], [-0.02, 4.47, 21.09], [-12.6, 1.49, 21.09], [-10.52, 3.03, 21.18], [-10.7, 1.54, 23.32], [-10.57, 4.67, 23.05], [-12.62, 0.01, 23.07], [-6.29, 3.01, 49.48], [-4.53, 4.7, 49.47], [-1.73, 1.31, 49.47], [-6.29, 0.02, 47.63], [-3.14, 3.0, 47.66], [-1.55, 4.47, 45.86], [-4.71, 1.52, 45.86], [-6.29, 3.0, 44.37], [-3.13, 0.02, 44.37], [-4.71, 4.49, 42.87], [-1.55, 1.51, 42.87], [-6.29, 0.02, 41.1], [-3.13, 3.0, 41.1], [-1.55, 4.49, 39.33], [-4.71, 1.51, 39.33], [-6.29, 3.0, 37.83], [-3.13, 0.02, 37.83], [-4.71, 4.49, 36.33], [-1.55, 1.51, 36.33], [-6.29, 0.02, 34.55], [-3.13, 3.0, 34.55], [-1.55, 4.49, 32.78], [-4.71, 1.51, 32.78], [-6.29, 3.0, 31.28], [-3.13, 0.02, 31.28], [-4.7, 4.49, 29.84], [-1.51, 1.45, 29.76], [-6.28, 0.02, 28.07], [-3.14, 2.97, 28.07], [-1.56, 4.28, 26.16], [-4.97, 1.75, 26.31], [-3.47, 5.82, 25.54], [-12.61, 3.01, 49.48], [-10.84, 4.7, 49.47], [-8.05, 1.31, 49.47], [-12.61, 0.02, 47.63], [-9.45, 3.0, 47.66], [-7.87, 4.47, 45.86], [-11.03, 1.52, 45.86], [-12.6, 3.0, 44.37], [-9.45, 0.02, 44.37], [-11.02, 4.49, 42.87], [-7.87, 1.51, 42.87], [-12.6, 0.02, 41.1], [-9.45, 3.0, 41.1], [-7.87, 4.49, 39.33], [-11.02, 1.51, 39.33], [-12.6, 3.0, 37.83], [-9.45, 0.02, 37.83], [-11.02, 4.49, 36.33], [-7.87, 1.51, 36.33], [-12.6, 0.02, 34.55], [-9.45, 3.0, 34.55], [-7.87, 4.49, 32.78], [-11.02, 1.51, 32.78], [-12.6, 3.0, 31.28], [-9.45, 0.02, 31.28], [-11.07, 4.54, 29.76], [-7.87, 1.5, 29.83], [-12.61, 0.01, 27.81], [-9.43, 3.02, 28.07], [-7.62, 4.25, 26.31], [-11.03, 1.72, 26.17], [-9.13, 0.16, 25.54]], "relaxed_positions_A": [[-6.31, 1.32, 6.62], [-6.31, 4.63, 6.61], [-8.42, 5.95, 6.52], [-8.42, 4.49, 8.6], [-8.42, 1.46, 8.6], [-6.31, 2.98, 8.56], [-6.31, 1.49, 10.69], [-6.31, 4.47, 10.7], [-8.42, 5.95, 10.71], [-8.42, 4.47, 12.79], [-8.42, 1.49, 12.79], [-6.32, 2.98, 12.79], [-6.32, 1.49, 14.89], [-6.32, 4.47, 14.89], [-8.42, 0.0, 14.89], [-8.42, 4.47, 17.0], [-8.42, 1.49, 17.0], [-6.32, 2.98, 17.0], [-6.31, 1.5, 19.13], [-6.31, 4.46, 19.13], [-8.41, 0.01, 19.1], [-8.4, 4.5, 21.2], [-8.44, 1.59, 21.16], [-6.31, 2.98, 21.34], [-6.17, 1.44, 23.54], [-6.44, 4.52, 23.53], [-8.46, 0.17, 23.19], [-2.1, 1.32, 6.62], [-2.1, 4.63, 6.61], [-4.21, 5.95, 6.52], [-4.21, 4.49, 8.6], [-4.21, 1.46, 8.6], [-2.1, 2.98, 8.56], [-2.1, 1.49, 10.69], [-2.1, 4.47, 10.7], [-4.21, 5.95, 10.71], [-4.21, 4.47, 12.79], [-4.21, 1.49, 12.79], [-2.1, 2.98, 12.79], [-2.1, 1.49, 14.89], [-2.1, 4.47, 14.89], [-4.21, 0.0, 14.89], [-4.21, 4.47, 17.0], [-4.21, 1.49, 17.0], [-2.1, 2.98, 17.0], [-2.11, 1.47, 19.08], [-2.11, 4.46, 19.09], [-4.22, 5.94, 19.1], [-4.19, 4.37, 21.17], [-4.23, 1.46, 21.2], [-2.1, 2.94, 21.19], [-2.04, 1.3, 23.1], [-1.93, 4.44, 23.32], [-4.16, 5.79, 23.19], [-10.52, 1.32, 6.62], [-10.52, 4.63, 6.61], [-12.63, 5.95, 6.52], [-12.63, 4.49, 8.6], [-0.0, 1.46, 8.6], [-10.52, 2.98, 8.56], [-10.52, 1.49, 10.69], [-10.52, 4.47, 10.7], [-12.63, 5.95, 10.71], [0.0, 4.47, 12.79], [0.0, 1.49, 12.79], [-10.53, 2.98, 12.79], [-10.53, 1.49, 14.89], [-10.53, 4.47, 14.89], [0.0, 0.0, 14.89], [0.0, 4.47, 17.0], [0.0, 1.49, 17.0], [-10.53, 2.98, 17.0], [-10.52, 1.5, 19.09], [-10.52, 4.49, 19.08], [-12.63, 0.0, 19.03], [-0.02, 4.48, 21.11], [-12.6, 1.48, 21.11], [-10.52, 3.03, 21.19], [-10.69, 1.53, 23.32], [-10.58, 4.66, 23.1], [-12.62, 0.01, 23.08], [-6.29, 3.0, 49.52], [-4.53, 4.69, 49.5], [-1.73, 1.31, 49.51], [-6.3, 0.02, 47.67], [-3.14, 3.0, 47.7], [-1.56, 4.47, 45.9], [-4.71, 1.52, 45.9], [-6.29, 2.99, 44.41], [-3.13, 0.02, 44.41], [-4.71, 4.48, 42.91], [-1.55, 1.51, 42.91], [-6.29, 0.02, 41.14], [-3.13, 2.99, 41.14], [-1.55, 4.48, 39.36], [-4.71, 1.51, 39.36], [-6.29, 2.99, 37.86], [-3.13, 0.02, 37.86], [-4.71, 4.48, 36.36], [-1.55, 1.51, 36.36], [-6.29, 0.02, 34.59], [-3.13, 2.99, 34.59], [-1.55, 4.48, 32.82], [-4.71, 1.51, 32.82], [-6.29, 2.99, 31.32], [-3.13, 0.02, 31.32], [-4.71, 4.49, 29.85], [-1.51, 1.45, 29.78], [-6.29, 0.02, 28.1], [-3.13, 2.99, 28.12], [-1.55, 4.28, 26.19], [-4.95, 1.75, 26.35], [-3.47, 5.82, 25.57], [-12.61, 3.0, 49.52], [-10.85, 4.69, 49.5], [-8.05, 1.31, 49.51], [-12.61, 0.02, 47.67], [-9.45, 3.0, 47.7], [-7.87, 4.47, 45.9], [-11.03, 1.52, 45.9], [-12.61, 2.99, 44.41], [-9.45, 0.02, 44.41], [-11.03, 4.48, 42.91], [-7.87, 1.51, 42.91], [-12.61, 0.02, 41.14], [-9.45, 2.99, 41.14], [-7.87, 4.48, 39.36], [-11.03, 1.51, 39.36], [-12.61, 2.99, 37.86], [-9.45, 0.02, 37.86], [-11.03, 4.48, 36.36], [-7.87, 1.51, 36.36], [-12.61, 0.02, 34.59], [-9.45, 2.99, 34.59], [-7.87, 4.48, 32.82], [-11.03, 1.51, 32.82], [-12.61, 2.99, 31.32], [-9.45, 0.02, 31.32], [-11.07, 4.54, 29.78], [-7.88, 1.49, 29.85], [-12.61, 0.02, 27.86], [-9.45, 3.0, 28.12], [-7.64, 4.24, 26.35], [-11.04, 1.71, 26.19], [-9.13, 0.16, 25.57]], "largest_force_eV_per_A": 0.029}, "notes_on_the_results": {"known_limit": "Our DFT code often warns that a k-mesh, which is shifted off Γ, lacks the crystal's symmetry. For 107 bulk crystals with that warning, the HSE06 gaps were within 0.1 eV of VASP's. Its effect on the slabs is untested. ", "warnings": ["CdZnTe₂'s bare levels, and so the dipole, are those of its partly filled plane, and may be far from a real surface's. So may the line-up, where the crystals hardly bond.", "Alone, the slab of CdZnTe₂ has rearranged, moving an atom of Zn by 1.4 Å. Its bare levels are that slab's, and the work is measured against it."]}, "run_times": ["structure search with the learned potential PET-MAD and D3 (145 atoms): 190 s on 16 vCPUs (AMD EPYC).", "r²SCAN+rVV10 potentials and edges of a bulk crystal in our DFT code, 2 runs (3 to 4 atoms): 5 to 9 s each on 16 vCPUs (AMD EPYC).", "HSE06 band edges of a bulk crystal in our DFT code, 2 runs (3 to 4 atoms): 5 to 8 s each on 16 vCPUs (AMD EPYC).", "r²SCAN+rVV10 relaxation of a slab in our DFT code, 3 runs (64 to 145 atoms): 47 to 641 s each on 16 vCPUs (Intel Xeon).", "r²SCAN+rVV10 single point of a slab in our DFT code, 3 runs (64 to 145 atoms): 70 to 414 s each on 16 vCPUs (Intel Xeon)."]}